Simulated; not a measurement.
{"material": "I4/mcm Mo₅Si₃(100) on Fm-3m SrS(100)", "family": "metals on semiconductors and insulators", "design": {"substrate": "SrS", "film": "Mo5Si3", "fit": 1}, "method": "One abrupt interface between two stoichiometric slabs in vacuum, at 0 K, with the film strained to the substrate. Indices are on the axes of each space group's standard setting. Each crystal was relaxed beforehand in r²SCAN+rVV10 in VASP. The learned potential PET-MAD ranked its faces and endings, and with D3 chose the arrangement, and but for magnetic metals and some other magnets set the film's thinning and inner displacements and each slab's far face, which DFT holds as they are. r²SCAN+rVV10 in our DFT code (PAW, 480 eV, dipole correction) relaxed up to 6 Å on each side of the interface, and the same atoms of each slab alone, for up to three pairs of endings. The values are those of the pair with the highest work of separation less the cost of its two cuts, which is the potential's less what the bare slabs gain in DFT. Band edges are those of the unstrained bulk crystals in HSE06, plus any spin–orbit shift from r²SCAN in VASP, lined up by the atoms' potentials in each slab's middle, and followed to the interface along any field there.", "check_against_measurements": {"summary": "The barriers were compared with published measurements on 249 pairs, whatever face was measured and with a pair's two barriers related by its measured gap, and were 0.45 eV off for electrons and 0.53 for holes (root mean square), with the largest misses on wide gaps. Their differences between two substrates under one metal beat predicting none, though for electrons only narrowly without the gaps of over 5 eV, but those between two metals on one substrate didn't: they were 0.44 eV off against 0.38, though 70% of those measured at 0.2 eV or more had the right sign. The works were compared with those of 62 pairs, mostly from liquid drops on ceramics or glass and then raised by 28% (the median by which the solid metals' calculated surface energies exceed their liquids' measured surface tensions), and were 0.76 J/m² too high on average, most of all on nitrides, SiC and diamond, and their differences were worse than predicting none (1.04 against 0.54 J/m²). The dipole is unchecked. Where two metals' barriers were calculated to differ by 0.65 eV or more, the measured difference was typically a third of that, so a ranking of metals is the calculation's, and may not hold in real contacts. The 25 electron barriers that were calculated at 0.6 eV or less, with 1.5 eV or more for holes, were 0.5 eV too low on average. About a fifth of the library was added after this comparison: most of its magnets, ordered alloys and semimetals, every crystal of over 24 atoms, and those with Pr, Nd or a noble gas. Eleven electron barriers with those metals, seven of them Cr's, were then 0.77 eV off, or 0.43 without Cr on BN, which was 2.2 eV too low. Three more were stopped unfinished.", "properties": {"electron barrier": {"bar": "missed, with an error in a change of substrate of 0.63 eV, against a bar of 0.40 and 1.31 for predicting no change", "least_change_taken_as_resolved": "0.65 eV"}, "hole barrier": {"bar": "missed, with an error in a change of substrate of 0.80 eV, against a bar of 0.40 and 1.71 for predicting no change", "least_change_taken_as_resolved": "0.8 eV"}}, "failed": {"a barrier's change between two metals on one substrate": "an error of 0.44 eV, against a bar of 0.40 and 0.38 for predicting no change", "work of separation": "an error in a change of 1.04 J/m², against a bar of 0.45 and 0.54 for predicting no change"}}, "known_limit": "Against measurements of liquid metals on crystals with a gap, this method's works of separation did worse than predicting no change. They are those of ideal, clean faces, and can be many times the measured ones, above all on diamond, SiC and nitrides. Our DFT code often warns that a k-mesh, which is shifted off Γ, lacks the crystal's symmetry. For 107 bulk crystals with that warning, the HSE06 gaps were within 0.1 eV of VASP's. Its effect on the slabs is untested.", "warnings": ["Nothing tests how far the two crystals would react in time, or whether this interface could be grown. Other faces, endings or oxygen contents can give very different values."], "substrate": {"formula": "SrS", "space_group": "Fm-3m", "lattice_lengths_A": [6.025, 6.025, 6.025], "face": "(100)", "cells_in_the_ending": 1, "outer_planes_before_relaxing": "SrS, SrS at 3.0 Å", "on_the_relaxed_bare_face": "each element's outermost atom lies at a depth of 0.0 Å for S and 0.0 Å for Sr", "hse06_gap_eV": 3.42, "r2scan_rvv10_gap_without_spin_orbit_coupling_eV": 2.86, "spin_orbit_coupling_included": true, "bare_ionisation_energy_eV": 5.1, "bare_electron_affinity_eV": 1.68}, "film": {"formula": "Mo5Si3", "space_group": "I4/mcm", "lattice_lengths_A": [9.634, 9.634, 4.892], "face": "(100)", "cells_in_the_ending": 1, "outer_planes_before_relaxing": "Mo₂, Mo₂Si₂ at 0.7 Å, Mo₂ at 1.5 Å, Si₂ at 2.4 Å", "on_the_relaxed_bare_face": "each element's outermost atom lies at a depth of 0.0 Å for Mo and 0.2 Å for Si", "note": "The lattice lengths are the unstrained crystal's, and the bare levels the strained film's.", "bare_work_function_eV": 4.26}, "fit": "2 cells of Mo₅Si₃(100) on 5 of SrS(100), with [001] along [01-3], in 90.7 Å² and 156 atoms; the film is strained by −1.1% and −2.6% in the plane and +1.4% along its normal", "values": {"electron_barrier_eV": 0.65, "hole_barrier_eV": 2.77, "work_of_separation_J_per_m2": 1.51, "shortest_distance_across_A": 2.49, "interface_dipole_eV": 1.93}, "standard_errors": {"work_of_separation_J_per_m2": 0.12, "electron_barrier_eV": 0.33, "hole_barrier_eV": 0.33, "interface_dipole_eV": 0.36, "shortest_distance_across_A": 0.01}, "definitions": {"electron_barrier_eV": "The substrate's conduction edge less the Fermi level.", "hole_barrier_eV": "The Fermi level less the substrate's valence edge.", "work_of_separation_J_per_m2": "The energy to part the interface into two relaxed slabs, with the film still strained.", "shortest_distance_across_A": "The shortest distance between an atom of the substrate and one of the film.", "interface_dipole_eV": "How far joining raises the film's levels against the substrate's, from where a common vacuum level puts them.", "standard_errors": "Rough allowances for tied endings, a field in a slab, charge in r²SCAN's bands or a semimetal's gap on the k-mesh. They aren't statistical, and leave out the method's own error."}, "search": ["the learned potential PET-MAD, with D3's dispersion, relaxed 48 placings of 3 pairs of endings, and has a work of separation of 1.64 J/m² for this one", "SrS ends, before relaxing and in one cell of its face, in SrS, SrS at 3.0 Å", "Mo₅Si₃ ends, before relaxing and in one cell of its face, in Mo₂, Mo₂Si₂ at 0.7 Å, Mo₂ at 1.5 Å, Si₂ at 2.4 Å"], "other_endings": ["in the same DFT with Mo₅Si₃ ending in Mo₂, Si₂ at 1.0 Å, Mo₂ at 1.9 Å, Mo₂Si₂ at 2.7 Å, which ranks 0.04 J/m² behind: electron barrier 1.31 eV, hole barrier 2.11 eV, dipole +1.22 eV and work of separation 1.27 J/m², with a bare work function of 4.21 eV for Mo₅Si₃ and Mo–S nearest across (its joined cell's furthest atom, of Sr, moved 0.87 Å)", "in the same DFT with Mo₅Si₃ ending in Si₂, Mo₂ at 0.5 Å, Mo₂ at 1.0 Å, Si₂ at 1.6 Å, which ranks 0.52 J/m² behind: electron barrier 0.80 eV, hole barrier 2.62 eV, dipole +2.14 eV and work of separation 1.01 J/m², with a bare work function of 4.62 eV for Mo₅Si₃ and Si–S nearest across (its joined cell's furthest atom, of S, moved 0.58 Å)", "another pair of endings ties with the first, in this ranking or in the potential's alone, so its values could have come first"], "bonding": "shortest distance across 2.49 Å (Mo–S, the film's atom first); contacts within 1.17 times their covalent radii and 0.7 Å of both atoms' shortest: Mo–S 6.6 per nm² at 2.49–2.78 Å, Si–Sr 4.4 per nm² at 3.00–3.58 Å, Mo–Sr 9.9 per nm² at 3.20–3.90 Å", "structure": {"cell_A": [[4.26, 8.521, 0.0], [-8.521, 4.26, 0.0], [0.0, 0.0, 44.8]], "symbols": "Sr S Sr S Sr S Sr S Sr S Sr S Sr S Sr S Sr S Sr S Sr S Sr S Sr S Sr S Sr S Sr S Sr S Sr S Sr S Sr S Sr S Sr S Sr S Sr S Sr S Sr S Sr S Sr S Sr S Sr S Si Si Mo Mo Mo Mo Si Si Mo Mo Mo Mo Si Si Mo Mo Si Si Mo Mo Mo Mo Si Si Mo Mo Mo Mo Si Si Mo Mo Si Si Mo Mo Mo Mo Si Si Mo Mo Mo Mo Si Si Mo Mo Si Si Mo Mo Mo Mo Si Si Mo Mo Mo Mo Si Si Mo Mo Si Si Mo Mo Mo Mo Si Si Mo Mo Mo Mo Si Si Mo Mo Si Si Mo Mo Mo Mo Si Si Mo Mo Mo Mo Si Si Mo Mo", "substrate_atoms": 60, "positions_from_the_learned_potential_A": [[-2.13, 6.39, 6.98], [-4.26, 8.52, 6.93], [-4.26, 4.26, 9.92], [-2.13, 6.39, 9.94], [-2.13, 6.39, 12.94], [-4.26, 4.26, 12.94], [-4.26, 4.26, 15.95], [-2.13, 6.39, 15.95], [-2.18, 6.39, 18.92], [-4.28, 4.26, 19.03], [-4.21, 4.19, 22.1], [-2.38, 6.47, 21.85], [-2.13, 10.65, 6.98], [-8.52, 4.26, 6.93], [-4.26, 8.52, 9.92], [-2.13, 10.65, 9.94], [-2.13, 10.65, 12.94], [-4.26, 8.52, 12.94], [-4.26, 8.52, 15.95], [-2.13, 10.65, 15.95], [-2.1, 10.63, 18.95], [-4.3, 8.51, 18.98], [-4.31, 8.63, 22.0], [-1.95, 10.58, 21.95], [-6.39, 6.39, 6.98], [0.0, 4.26, 6.93], [-8.52, 4.26, 9.92], [-6.39, 6.39, 9.94], [-6.39, 6.39, 12.94], [0.0, 0.0, 12.94], [0.0, 0.0, 15.95], [-6.39, 6.39, 15.95], [-6.42, 6.38, 18.96], [-4.22, 12.76, 18.97], [-4.26, 12.54, 21.98], [-6.75, 6.32, 22.55], [2.13, 6.39, 6.98], [0.0, 8.52, 6.93], [0.0, 4.26, 9.92], [2.13, 6.39, 9.94], [2.13, 6.39, 12.94], [-0.0, 4.26, 12.94], [-0.0, 4.26, 15.95], [2.13, 6.39, 15.95], [2.13, 6.39, 18.9], [0.0, 4.28, 18.97], [-0.12, 4.51, 21.98], [2.07, 6.4, 21.83], [-2.13, 2.13, 6.98], [-4.26, 4.26, 6.93], [0.0, 8.52, 9.92], [-2.13, 2.13, 9.94], [-2.13, 2.13, 12.94], [-0.0, 8.52, 12.94], [-0.0, 8.52, 15.95], [-2.13, 2.13, 15.95], [-2.08, 2.13, 18.99], [0.01, 8.51, 18.92], [-0.02, 8.43, 21.86], [-1.8, 2.09, 21.95], [2.44, 8.95, 37.86], [-3.54, 3.96, 37.87], [-3.92, 12.12, 37.18], [-5.72, 5.03, 37.18], [0.61, 7.21, 36.75], [0.41, 9.97, 36.76], [2.81, 6.1, 36.36], [-1.79, 11.06, 36.35], [-1.94, 8.48, 35.37], [2.96, 8.69, 35.37], [-3.75, 10.71, 34.65], [-6.95, 4.32, 34.65], [0.51, 8.59, 34.63], [-2.69, 2.2, 34.62], [-0.23, 2.29, 33.9], [-0.89, 10.61, 33.9], [-4.98, 4.67, 33.0], [3.86, 8.23, 33.0], [-2.8, 3.58, 32.47], [1.68, 9.32, 32.47], [-2.58, 11.45, 31.96], [-4.93, 9.97, 31.97], [-0.4, 10.38, 31.41], [1.41, 6.77, 31.41], [3.39, 8.47, 30.54], [-2.37, 8.69, 30.53], [-2.69, 2.19, 29.77], [0.51, 8.58, 29.78], [-6.95, 4.32, 29.78], [-3.75, 10.71, 29.77], [-1.3, 10.83, 29.06], [0.19, 2.08, 29.02], [2.47, 8.92, 28.12], [-3.59, 3.97, 28.12], [-3.87, 12.13, 27.62], [-5.76, 5.08, 27.6], [0.59, 7.2, 27.04], [0.43, 9.96, 27.05], [2.8, 6.15, 26.66], [-1.78, 11.06, 26.65], [-1.94, 8.44, 25.65], [2.96, 8.74, 25.6], [-3.78, 10.73, 25.08], [-6.96, 4.31, 25.07], [0.52, 8.58, 24.82], [-2.81, 2.22, 24.75], [-0.29, 2.21, 24.21], [-1.09, 10.54, 24.36], [0.31, 4.69, 37.86], [-1.41, 8.22, 37.87], [-6.05, 7.86, 37.18], [-3.59, 9.29, 37.18], [-1.52, 2.95, 36.75], [-1.72, 5.71, 36.76], [0.68, 1.84, 36.36], [-3.92, 6.8, 36.35], [-4.07, 4.22, 35.37], [0.83, 4.43, 35.37], [-5.88, 6.45, 34.65], [-4.82, 8.58, 34.65], [-1.62, 4.33, 34.63], [-0.56, 6.46, 34.62], [1.9, 6.55, 33.9], [-3.02, 6.35, 33.9], [-2.85, 8.93, 33.0], [1.73, 3.97, 33.0], [-0.67, 7.84, 32.47], [-0.45, 5.06, 32.47], [-4.71, 7.19, 31.96], [-7.06, 5.71, 31.97], [-2.53, 6.12, 31.41], [-0.72, 2.51, 31.41], [1.26, 4.21, 30.54], [-4.5, 4.43, 30.53], [-0.56, 6.45, 29.77], [-1.62, 4.32, 29.78], [-4.82, 8.58, 29.78], [-5.88, 6.45, 29.77], [-3.43, 6.56, 29.04], [2.32, 6.34, 29.06], [0.34, 4.67, 28.13], [-1.46, 8.23, 28.14], [-6.01, 7.83, 27.62], [-3.62, 9.32, 27.65], [-1.54, 2.93, 27.03], [-1.71, 5.68, 27.04], [0.69, 1.9, 26.56], [-3.93, 6.74, 26.62], [-4.08, 4.24, 25.63], [0.84, 4.4, 25.65], [-5.86, 6.49, 24.86], [-4.8, 8.58, 25.15], [-1.61, 4.29, 24.8], [-0.48, 6.42, 24.78], [1.99, 6.52, 24.33], [-2.92, 6.4, 24.32]], "relaxed_positions_A": [[-2.13, 6.39, 6.98], [-4.26, 8.52, 6.93], [-4.26, 4.26, 9.92], [-2.13, 6.39, 9.94], [-2.13, 6.39, 12.94], [-4.26, 4.26, 12.94], [-4.26, 4.26, 15.95], [-2.13, 6.39, 15.95], [-2.16, 6.4, 18.93], [-4.27, 4.26, 19.01], [-4.16, 4.17, 22.09], [-2.36, 6.47, 21.85], [-2.13, 10.65, 6.98], [-8.52, 4.26, 6.93], [-4.26, 8.52, 9.92], [-2.13, 10.65, 9.94], [-2.13, 10.65, 12.94], [-4.26, 8.52, 12.94], [-4.26, 8.52, 15.95], [-2.13, 10.65, 15.95], [-2.09, 10.64, 18.96], [-4.29, 8.52, 18.97], [-4.31, 8.6, 21.97], [-1.96, 10.59, 21.95], [-6.39, 6.39, 6.98], [0.0, 4.26, 6.93], [-8.52, 4.26, 9.92], [-6.39, 6.39, 9.94], [-6.39, 6.39, 12.94], [0.0, 0.0, 12.94], [0.0, 0.0, 15.95], [-6.39, 6.39, 15.95], [-6.41, 6.39, 19.01], [-4.22, 12.76, 18.94], [-4.22, 12.59, 21.93], [-6.7, 6.41, 22.42], [2.13, 6.39, 6.98], [0.0, 8.52, 6.93], [0.0, 4.26, 9.92], [2.13, 6.39, 9.94], [2.13, 6.39, 12.94], [0.0, 4.26, 12.94], [0.0, 4.26, 15.95], [2.13, 6.39, 15.95], [2.13, 6.4, 18.9], [0.01, 4.29, 18.96], [-0.07, 4.52, 21.99], [2.11, 6.42, 21.82], [-2.13, 2.13, 6.98], [-4.26, 4.26, 6.93], [0.0, 8.52, 9.92], [-2.13, 2.13, 9.94], [-2.13, 2.13, 12.94], [0.0, 8.52, 12.94], [0.0, 8.52, 15.95], [-2.13, 2.13, 15.95], [-2.08, 2.14, 18.99], [0.02, 8.52, 18.91], [0.01, 8.46, 21.87], [-1.79, 2.1, 21.93], [2.43, 8.95, 37.9], [-3.56, 3.96, 37.9], [-3.94, 12.11, 37.21], [-5.73, 5.02, 37.21], [0.6, 7.2, 36.79], [0.39, 9.97, 36.79], [2.79, 6.09, 36.4], [-1.8, 11.05, 36.39], [-1.96, 8.47, 35.41], [2.94, 8.69, 35.41], [-3.77, 10.71, 34.69], [-6.97, 4.32, 34.69], [0.49, 8.58, 34.66], [-2.7, 2.19, 34.66], [-0.24, 2.29, 33.94], [-0.9, 10.61, 33.94], [-4.99, 4.66, 33.04], [3.85, 8.23, 33.04], [-2.82, 3.58, 32.51], [1.67, 9.32, 32.51], [-2.59, 11.45, 32.0], [-4.94, 9.97, 32.0], [-0.41, 10.38, 31.44], [1.4, 6.77, 31.44], [3.37, 8.47, 30.57], [-2.39, 8.69, 30.57], [-2.7, 2.18, 29.81], [0.49, 8.57, 29.82], [-6.96, 4.32, 29.81], [-3.77, 10.71, 29.81], [-1.31, 10.82, 29.08], [0.16, 2.09, 29.04], [2.44, 8.92, 28.15], [-3.59, 3.97, 28.15], [-3.9, 12.12, 27.66], [-5.77, 5.06, 27.64], [0.58, 7.19, 27.04], [0.39, 9.95, 27.06], [2.79, 6.11, 26.68], [-1.8, 11.09, 26.68], [-1.98, 8.44, 25.65], [2.98, 8.7, 25.58], [-3.77, 10.7, 25.09], [-7.04, 4.33, 25.09], [0.53, 8.56, 24.83], [-2.82, 2.21, 24.77], [-0.32, 2.19, 24.21], [-1.08, 10.52, 24.4], [0.3, 4.69, 37.9], [-1.43, 8.22, 37.9], [-6.07, 7.85, 37.21], [-3.6, 9.28, 37.21], [-1.53, 2.94, 36.79], [-1.74, 5.71, 36.79], [0.66, 1.83, 36.4], [-3.93, 6.79, 36.39], [-4.09, 4.21, 35.41], [0.81, 4.43, 35.41], [-5.9, 6.45, 34.69], [-4.84, 8.58, 34.69], [-1.64, 4.32, 34.66], [-0.57, 6.45, 34.66], [1.89, 6.55, 33.94], [-3.03, 6.35, 33.94], [-2.86, 8.92, 33.04], [1.72, 3.97, 33.04], [-0.69, 7.84, 32.51], [-0.46, 5.06, 32.51], [-4.72, 7.19, 32.0], [-7.07, 5.71, 32.0], [-2.54, 6.12, 31.44], [-0.73, 2.51, 31.44], [1.24, 4.21, 30.57], [-4.52, 4.43, 30.57], [-0.57, 6.44, 29.81], [-1.64, 4.31, 29.82], [-4.83, 8.58, 29.81], [-5.9, 6.45, 29.81], [-3.44, 6.54, 29.05], [2.3, 6.35, 29.07], [0.31, 4.67, 28.15], [-1.46, 8.22, 28.17], [-6.03, 7.83, 27.65], [-3.64, 9.32, 27.67], [-1.54, 2.91, 27.05], [-1.75, 5.7, 27.04], [0.7, 1.91, 26.58], [-3.99, 6.71, 26.63], [-4.14, 4.24, 25.65], [0.84, 4.41, 25.67], [-5.9, 6.46, 24.79], [-4.82, 8.54, 25.13], [-1.63, 4.29, 24.81], [-0.48, 6.41, 24.76], [2.01, 6.48, 24.31], [-2.93, 6.4, 24.34]], "largest_force_eV_per_A": 0.046}, "run_times": ["structure search with the learned potential PET-MAD and D3 (156 atoms): 336 s on 16 vCPUs (AMD EPYC).", "r²SCAN+rVV10 potentials and edges of a bulk crystal in our DFT code (2 atoms): 4 s on 16 vCPUs (AMD EPYC).", "HSE06 band edges of a bulk crystal in our DFT code (2 atoms): 4 s on 16 vCPUs (AMD EPYC).", "r²SCAN+rVV10 relaxation of a slab in our DFT code, 7 runs (60 to 156 atoms): 37 to 1,112 s each on 16 vCPUs (AMD EPYC, Intel Xeon).", "r²SCAN+rVV10 single point of a slab in our DFT code, 3 runs (156 atoms): 195 to 457 s each on 60 vCPUs (Intel Xeon).", "r²SCAN+rVV10 single point of a slab in our DFT code, 4 runs (60 to 96 atoms): 121 to 207 s each on 16 vCPUs (Intel Xeon)."]}